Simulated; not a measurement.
{"property": "local vibrational modes of a defect", "host": "Hf₀.₅Zr₀.₅O₂ in hafnia's polar orthorhombic form, with Hf and Zr in alternate (001) planes", "formula": "HfZrO4", "defect": "Sc on a site of Hf paired with an interstitial H", "symbol": "Sc_Hf–H_i", "charge": "-2", "space_group_of_the_host": "Pc", "series": ["Local modes of an interstitial H paired with another defect, in Hf₀.₅Zr₀.₅O₂ in hafnia's polar orthorhombic form, with Hf and Zr in alternate (001) planes", "Local modes of Sc_Hf–H_i in Hf₀.₅Zr₀.₅O₂ in hafnia's polar orthorhombic form, with Hf and Zr in alternate (001) planes, by charge", "Local modes of Sc_Hf–H_i(-2) across hosts"], "method": "Every value is calculated by DFT, and not measured, in the plane-wave PAW program VASP 6.6.1, and is in the meta-GGA r²SCAN unless it's under another method's name. The cell has 96 sites, on the lattice of r²SCAN in our DFT code, with one mean-value k-point, a cutoff of 500 eV and the PAW files H_GW, Hf_sv_GW, O_GW_new, Sc_sv_GW and Zr_sv_GW. Its charge has a uniform background, and its forces no correction for that. Each run began with a rough one in PBEsol, from neutral atoms, whose mismatch in charge can set off a BRMIX warning there. The form and spin that it starts from were the lowest at this charge in HSE06, in a search of many sites, shapes and spins in our DFT code, on an earlier build, in which this charge is stable for some Fermi levels. That leaves out states whose carrier spreads into the host's bands. Such a search misses a lower form in about 4% of cases. r²SCAN relaxed that start, and moved the light atom (H#1) by ±0.02 Å along three axes. The other force constants began as the perfect supercell's in r²SCAN, with guessed springs for new bonds. Those that a local mode needs were then calculated, by further moves along it, until at least 95% of it lay along calculated moves. That analysis is by our own code. To compare methods, the screened hybrid HSE06 and the GGAs PBEsol and RPBE were each set to relax the defect in that cell, and to move it there along the highest of those modes, up to three (only the highest of a degenerate set), allowing for a small change in their shape. All keep that one lattice. Each method's own would change its values. There is no dispersion term, spin–orbit coupling, temperature or zero-point expansion of the lattice.", "lab_check": "For modes of H, r²SCAN passed a check against 43 measured lines, mostly stretches, in Si, Ge, III–V and II–VI compounds and oxides. Taking the anharmonic fundamental where one is given, it was 3.3% off on average and 12% at worst, and its changes between defects in one host were 15% off, with the right sign in all 61 that were over 3%. Ten of those stretches have only a harmonic value, which was 5% too high on average. With the same anharmonic shifts, HSE06 was about 4% off (mostly too high), PBEsol 6% (mostly too low) and RPBE 3%. Over both H and heavier atoms, 45 isotope shifts were 4.6% off. Most of the measured lines were read in abstracts, reviews and tables, and no mode in a gap of the host's bands was among them.", "known_error": "In 95 defects in oxides, nitrides and other crystals with wide gaps, a cell of about twice this size changed local modes by 0.5% on average and 2.6% at most, but for one that relaxed otherwise. A 2×2×2 k-mesh changed those of about 120 defects by 0.2% on average and 3% at most. Harder PAW files at 950 eV changed 115 defects' modes by 0.5% on average and 7% at most. Moving every atom changed three defects' by at most 0.2%. A mode near a band's edge can count as local in one cell and not in another, and one can be missed if it's weakly localised, above all in a gap, or if it lies mostly on a displaced neighbour. Under 1,000 cm⁻¹ HSE06's values, which come from its forces, are now and then rough. ", "definitions": "A local mode here lies outside the perfect crystal's phonon bands (over 1% above their top, or in a gap and 2.5% clear of them), and has at least 30% of its kinetic energy on the light atoms and their neighbours. The defect's other atoms may have modes of their own, which are given apart, and only where they were calculated and lie over 2% above the bands. The point group is that of the atoms within about 3 Å of the defect, to 0.05 Å. Modes that it makes degenerate are given as one, at their mean, since the cell's shape and its k-points can split them, and can lower the point group too. Wavenumbers are harmonic unless they're called anharmonic, and are for each element's commonest isotope. Whether a mode shows in infrared absorption or Raman scattering isn't calculated. A light atom's force constants and own wavenumbers are with every other atom held, along its three principal axes, and aren't lines of a spectrum. Its quartiles are those of the wavenumbers among which its kinetic energy along that axis is shared once all atoms move. Inside the host's bands these are rough, since they rest mostly on the perfect crystal's force constants, and are no sharp lines. A small v is a vacancy.", "structure_in_r²SCAN": {"shape": "One H lies between the sites, with 1 Zr at 1.96 Å, 1 Hf at 1.99 Å and 5 O at 2.13 to 2.34 Å. One Sc lies on a 7-fold site of Hf, with 7 O at 2.12 to 2.41 Å and 1 H at 2.58 Å. Those two atoms are 2.58 Å apart. Of the host's other atoms, these have drawn together: Zr–O from 3.23 to 2.41 Å.", "point_group": "C1", "atoms_Å": {"H#1": "0.000 0.000 0.000", "Zr#2": "0.182 0.213 1.937", "Hf#3": "-1.931 0.163 -0.448", "O#4": "-0.636 -1.146 -1.682", "O#5": "-0.956 1.784 0.803", "O#6": "-1.647 -0.755 1.395", "O#7": "1.816 1.243 0.735", "O#8": "1.056 -1.551 1.405", "Sc#9": "0.532 -2.475 -0.494"}, "largest_force_left_eV/Å": 0.006}, "electrons_in_r²SCAN": {"net_spin_μB": 0, "least_gap_within_one_spin_at_the_k_point_eV": 3.85, "energies_of_other_net_spins_above_it_unrelaxed_eV": {"2 μB": 4.07}}, "top_of_the_host's_phonon_bands_in_r²SCAN": "784 cm⁻¹, from the force constants of a perfect cell of 144 sites. Those lack the long-range field of the longest longitudinal optical waves, which may lie higher, or in a gap. Without that field a gap among the optical bands can also close, and a mode in it then isn't listed.", "local_modes": [{"r²SCAN_wavenumber_cm⁻¹": 1545, "degeneracy": 1, "lies": "97% above the host's phonon bands", "shares_of_its_kinetic_energy": {"H#1": 0.98}, "moves_for_a_longest_of_1": {"H#1": "0.25 0.31 0.92"}, "changes_of_bonds_with_those_moves": {"H#1–Zr#2": -0.97, "H#1–Hf#3": 0.42, "H#1–O#4": 0.99, "H#1–O#5": -0.49, "H#1–O#6": -0.28, "H#1–O#7": -0.66, "H#1–O#8": -0.46}, "isotopes_in_r²SCAN": [{"change": "D in place of H at H#1", "wavenumber_cm⁻¹": 1104, "shift_cm⁻¹": -440.8, "ratio_of_H's_to_D's": 1.399}], "by_method_cm⁻¹": {"r²SCAN": 1545, "HSE06": 1542, "PBEsol": 1487, "RPBE": 1534}, "methods'_range_as_%_of_their_mean": 3.8}, {"r²SCAN_wavenumber_cm⁻¹": 1329, "degeneracy": 1, "lies": "70% above the host's phonon bands", "shares_of_its_kinetic_energy": {"H#1": 0.97}, "moves_for_a_longest_of_1": {"H#1": "0.94 -0.29 -0.16"}, "changes_of_bonds_with_those_moves": {"H#1–Hf#3": 0.91, "H#1–O#5": 0.73, "H#1–O#6": 0.7, "H#1–O#7": -0.55, "H#1–O#8": -0.54}, "isotopes_in_r²SCAN": [{"change": "D in place of H at H#1", "wavenumber_cm⁻¹": 958, "shift_cm⁻¹": -371.0, "ratio_of_H's_to_D's": 1.387}], "by_method_cm⁻¹": {"r²SCAN": 1329, "HSE06": 1339, "PBEsol": 1288, "RPBE": 1312}, "methods'_range_as_%_of_their_mean": 3.9}, {"r²SCAN_wavenumber_cm⁻¹": 1089, "degeneracy": 1, "lies": "39% above the host's phonon bands", "shares_of_its_kinetic_energy": {"H#1": 0.9, "O#5": 0.04, "O#6": 0.02}, "moves_for_a_longest_of_1": {"H#1": "0.23 0.90 -0.37", "O#5": "0.03 -0.03 -0.03"}, "changes_of_bonds_with_those_moves": {"H#1–Zr#2": 0.25, "H#1–O#4": 0.27, "H#1–O#5": -0.55, "H#1–O#6": 0.73, "H#1–O#7": -0.56, "H#1–O#8": 0.74}, "isotopes_in_r²SCAN": [{"change": "D in place of H at H#1", "wavenumber_cm⁻¹": 823, "shift_cm⁻¹": -266.5, "ratio_of_H's_to_D's": 1.324}], "by_method_cm⁻¹": {"r²SCAN": 1089, "HSE06": 1100, "PBEsol": 1024, "RPBE": 1048}, "methods'_range_as_%_of_their_mean": 7.2}], "light_atoms_in_r²SCAN": [{"atom": "H#1", "neighbours_Å": {"Zr#2": 1.957, "Hf#3": 1.989, "O#4": 2.132, "O#5": 2.177, "O#6": 2.287, "O#7": 2.32, "O#8": 2.344}, "principal_axes": [{"axis": "-0.24 -0.31 -0.92", "force_constant_eV/Å²": 8.69, "own_wavenumber_cm⁻¹": 1531, "quartiles_cm⁻¹": [1540, 1540, 1540]}, {"axis": "0.95 -0.28 -0.16", "force_constant_eV/Å²": 6.37, "own_wavenumber_cm⁻¹": 1311, "quartiles_cm⁻¹": [1330, 1330, 1330]}, {"axis": "0.21 0.91 -0.36", "force_constant_eV/Å²": 4.06, "own_wavenumber_cm⁻¹": 1047, "quartiles_cm⁻¹": [1090, 1090, 1090]}], "harmonic_zero_point_energy_saved_by_D_meV": 70}], "bonds_by_method_Å": {"H#1–Zr#2": {"r²SCAN": 1.957, "HSE06": 1.961, "PBEsol": 1.972, "RPBE": 1.956}}, "host_crystal": {"primitive_cell_Å": ["0.0000 5.0511 0.0000", "-0.0077 0.0000 5.0781", "5.2654 0.0000 -0.0080"], "supercell_matrices": {"96 sites": [[0, 0, 2], [1, 2, 0], [-2, 0, 1]]}}, "run_times": ["r²SCAN relaxation, force constants and local modes, in VASP, in the small cell (97 atoms): 3,390 s on 16 vCPUs (Intel Xeon).", "HSE06 relaxation and displacements, in VASP, in the small cell (97 atoms): 7,332 s on 32 vCPUs (Intel Xeon).", "PBEsol relaxation and displacements, in VASP, in the small cell (97 atoms): 1,046 s on 16 vCPUs (AMD EPYC).", "RPBE relaxation and displacements, in VASP, in the small cell (97 atoms): 1,370 s on 16 vCPUs (AMD EPYC).", "r²SCAN single point at another spin, in VASP, in the small cell (97 atoms): 306 s on 16 vCPUs (Intel Xeon)."]}